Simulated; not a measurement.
{"material": "Fm-3m NbN(100) on Fm-3m LiF(100)", "family": "metals on semiconductors and insulators", "design": {"substrate": "LiF", "film": "NbN", "fit": 1}, "method": "One abrupt interface between two stoichiometric slabs in vacuum, at 0 K, with the film strained to the substrate. Indices are on the axes of each space group's standard setting. Each crystal was relaxed beforehand in r²SCAN+rVV10 in VASP. The learned potential PET-MAD ranked its faces and endings, and with D3 chose the arrangement, and but for magnetic metals and some other magnets set the film's thinning and inner displacements and each slab's far face, which DFT holds as they are. r²SCAN+rVV10 in our DFT code (PAW, 480 eV, dipole correction) relaxed up to 6 Å on each side of the interface, and the same atoms of each slab alone, for up to three pairs of endings. The values are those of the pair with the highest work of separation less the cost of its two cuts, which is the potential's less what the bare slabs gain in DFT. Band edges are those of the unstrained bulk crystals in HSE06, plus any spin–orbit shift from r²SCAN in VASP, lined up by the atoms' potentials in each slab's middle, and followed to the interface along any field there.", "check_against_measurements": {"summary": "The barriers were compared with published measurements on 249 pairs, whatever face was measured and with a pair's two barriers related by its measured gap, and were 0.45 eV off for electrons and 0.53 for holes (root mean square), with the largest misses on wide gaps. Their differences between two substrates under one metal beat predicting none, though for electrons only narrowly without the gaps of over 5 eV, but those between two metals on one substrate didn't: they were 0.44 eV off against 0.38, though 70% of those measured at 0.2 eV or more had the right sign. The works were compared with those of 62 pairs, mostly from liquid drops on ceramics or glass and then raised by 28% (the median by which the solid metals' calculated surface energies exceed their liquids' measured surface tensions), and were 0.76 J/m² too high on average, most of all on nitrides, SiC and diamond, and their differences were worse than predicting none (1.04 against 0.54 J/m²). The dipole is unchecked. Where two metals' barriers were calculated to differ by 0.65 eV or more, the measured difference was typically a third of that, so a ranking of metals is the calculation's, and may not hold in real contacts. The 25 electron barriers that were calculated at 0.6 eV or less, with 1.5 eV or more for holes, were 0.5 eV too low on average. About a fifth of the library was added after this comparison: most of its magnets, ordered alloys and semimetals, every crystal of over 24 atoms, and those with Pr, Nd or a noble gas. Eleven electron barriers with those metals, seven of them Cr's, were then 0.77 eV off, or 0.43 without Cr on BN, which was 2.2 eV too low. Three more were stopped unfinished.", "properties": {"electron barrier": {"bar": "missed, with an error in a change of substrate of 0.63 eV, against a bar of 0.40 and 1.31 for predicting no change", "least_change_taken_as_resolved": "0.65 eV"}, "hole barrier": {"bar": "missed, with an error in a change of substrate of 0.80 eV, against a bar of 0.40 and 1.71 for predicting no change", "least_change_taken_as_resolved": "0.8 eV"}}, "failed": {"a barrier's change between two metals on one substrate": "an error of 0.44 eV, against a bar of 0.40 and 0.38 for predicting no change", "work of separation": "an error in a change of 1.04 J/m², against a bar of 0.45 and 0.54 for predicting no change"}}, "known_limit": "Against measurements of liquid metals on crystals with a gap, this method's works of separation did worse than predicting no change. They are those of ideal, clean faces, and can be many times the measured ones, above all on diamond, SiC and nitrides. Our DFT code often warns that a k-mesh, which is shifted off Γ, lacks the crystal's symmetry. For 107 bulk crystals with that warning, the HSE06 gaps were within 0.1 eV of VASP's. Its effect on the slabs is untested.", "warnings": ["Nothing tests how far the two crystals would react in time, or whether this interface could be grown. Other faces, endings or oxygen contents can give very different values."], "substrate": {"formula": "LiF", "space_group": "Fm-3m", "lattice_lengths_A": [3.966, 3.966, 3.966], "face": "(100)", "cells_in_the_ending": 1, "outer_planes_before_relaxing": "LiF, LiF at 2.0 Å", "on_the_relaxed_bare_face": "each element's outermost atom lies at a depth of 0.0 Å for F and 0.1 Å for Li", "hse06_gap_eV": 11.85, "r2scan_rvv10_gap_without_spin_orbit_coupling_eV": 10.43, "spin_orbit_coupling_included": false, "bare_ionisation_energy_eV": 9.3, "bare_electron_affinity_eV": -2.55}, "film": {"formula": "NbN", "space_group": "Fm-3m", "lattice_lengths_A": [4.404, 4.404, 4.404], "face": "(100)", "cells_in_the_ending": 1, "outer_planes_before_relaxing": "NbN, NbN at 2.2 Å", "on_the_relaxed_bare_face": "each element's outermost atom lies at a depth of 0.0 Å for N and 0.3 Å for Nb", "note": "The lattice lengths are the unstrained crystal's, and the bare levels the strained film's.", "bare_work_function_eV": 3.07}, "fit": "4 cells of NbN(100) on 5 of LiF(100), with [01-1] along [01-3], in 39.3 Å² and 138 atoms; the film is strained by +0.7% and +0.7% in the plane and +0.0% along its normal", "values": {"electron_barrier_eV": 4.95, "hole_barrier_eV": 6.9, "work_of_separation_J_per_m2": 0.44, "shortest_distance_across_A": 2.29, "interface_dipole_eV": 0.67}, "standard_errors": {}, "definitions": {"electron_barrier_eV": "The substrate's conduction edge less the Fermi level.", "hole_barrier_eV": "The Fermi level less the substrate's valence edge.", "work_of_separation_J_per_m2": "The energy to part the interface into two relaxed slabs, with the film still strained.", "shortest_distance_across_A": "The shortest distance between an atom of the substrate and one of the film.", "interface_dipole_eV": "How far joining raises the film's levels against the substrate's, from where a common vacuum level puts them."}, "search": ["the learned potential PET-MAD, with D3's dispersion, relaxed 32 placings, and has a work of separation of 0.86 J/m² for this one", "LiF ends, before relaxing and in one cell of its face, in LiF, LiF at 2.0 Å", "NbN ends, before relaxing and in one cell of its face, in NbN, NbN at 2.2 Å"], "other_endings": [], "bonding": "shortest distance across 2.29 Å (N–Li, the film's atom first); contacts within 1.17 times their covalent radii and 0.7 Å of both atoms' shortest: N–Li 2.5 per nm² at 2.29 Å, Nb–Li 10.2 per nm² at 3.19–3.24 Å", "structure": {"cell_A": [[2.805, 5.609, 0.0], [-5.609, 2.805, 0.0], [0.0, 0.0, 43.2]], "symbols": "Li F Li F Li F Li F Li F Li F Li F Li F Li F Li F Li F Li F Li F Li F Li F Li F Li F Li F Li F Li F Li F Li F Li F Li F Li F Li F Li F Li F Li F Li F Li F Li F Li F Li F Li F Li F Li F Li F Li F Li F Li F Li F Li F Li F Li F Nb N Nb N Nb N Nb N Nb N Nb N Nb N Nb N Nb N Nb N Nb N Nb N Nb N Nb N Nb N Nb N Nb N Nb N Nb N Nb N Nb N Nb N Nb N Nb N", "substrate_atoms": 90, "positions_from_the_learned_potential_A": [[-2.8, 2.8, 6.88], [-1.4, 4.21, 6.79], [-1.4, 4.21, 8.81], [-2.8, 2.8, 8.82], [-2.8, 2.8, 10.81], [-1.4, 4.21, 10.81], [-1.4, 4.21, 12.79], [-2.8, 2.8, 12.79], [-2.8, 2.8, 14.78], [-1.4, 4.21, 14.78], [-1.4, 4.21, 16.76], [-2.8, 2.8, 16.76], [-2.82, 2.8, 18.69], [-1.42, 4.21, 18.79], [-1.46, 4.22, 20.67], [-2.87, 2.82, 20.8], [-2.83, 2.54, 22.65], [-1.76, 3.93, 23.16], [-2.8, 5.61, 6.88], [-1.4, 7.01, 6.79], [-1.4, 7.01, 8.81], [-2.8, 5.61, 8.82], [-2.8, 5.61, 10.81], [-1.4, 7.01, 10.81], [-1.4, 7.01, 12.79], [-2.8, 5.61, 12.79], [-2.8, 5.61, 14.78], [-1.4, 7.01, 14.78], [-1.4, 7.01, 16.76], [-2.8, 5.61, 16.76], [-2.81, 5.61, 18.64], [-1.4, 6.99, 18.79], [-1.42, 6.96, 20.68], [-2.8, 5.61, 20.95], [-2.8, 5.61, 23.06], [-1.14, 6.71, 23.1], [-2.8, 8.41, 6.88], [-4.2, 4.21, 6.79], [-4.2, 4.21, 8.81], [-5.61, 2.8, 8.82], [0.0, 0.0, 10.81], [-4.21, 4.21, 10.81], [-4.21, 4.21, 12.79], [0.0, 0.0, 12.79], [0.0, 0.0, 14.78], [-4.21, 4.21, 14.78], [-4.21, 4.21, 16.76], [0.0, 0.0, 16.76], [-5.59, 2.81, 18.68], [-4.21, 4.23, 18.8], [-4.2, 4.26, 20.69], [-5.53, 2.79, 20.84], [0.03, 0.25, 22.75], [-4.47, 4.54, 23.12], [0.0, 2.8, 6.88], [1.41, 4.21, 6.79], [1.41, 4.21, 8.81], [0.0, 2.8, 8.82], [-0.0, 2.8, 10.81], [1.4, 4.21, 10.81], [1.4, 4.21, 12.79], [-0.0, 2.8, 12.79], [-0.0, 2.8, 14.78], [1.4, 4.21, 14.78], [1.4, 4.21, 16.76], [-0.0, 2.8, 16.76], [-0.0, 2.82, 18.69], [1.42, 4.21, 18.8], [1.46, 4.2, 20.68], [0.01, 2.88, 20.83], [-0.27, 2.84, 22.73], [1.67, 4.47, 23.13], [0.0, 5.61, 6.88], [-1.4, 1.4, 6.79], [-1.4, 1.4, 8.81], [0.0, 5.61, 8.82], [-0.0, 5.61, 10.81], [-1.4, 1.4, 10.81], [-1.4, 1.4, 12.79], [-0.0, 5.61, 12.79], [-0.0, 5.61, 14.78], [-1.4, 1.4, 14.78], [-1.4, 1.4, 16.76], [-0.0, 5.61, 16.76], [0.0, 5.6, 18.69], [-1.4, 1.4, 18.8], [-1.39, 1.4, 20.66], [-0.01, 5.54, 20.81], [0.25, 5.6, 22.68], [-1.4, 1.4, 22.5], [-1.51, 1.62, 36.13], [-0.8, 6.52, 36.41], [-0.8, 6.53, 34.21], [-1.5, 1.62, 34.03], [-1.51, 1.61, 31.87], [-0.81, 6.52, 31.87], [-0.59, 6.34, 29.71], [-1.29, 1.43, 29.7], [-1.6, 1.51, 27.48], [-0.91, 6.4, 27.54], [-0.69, 6.49, 25.46], [-1.38, 1.4, 25.27], [-0.1, 4.42, 36.13], [-2.2, 3.72, 36.41], [-2.2, 3.72, 34.21], [-0.1, 4.42, 34.03], [-0.1, 4.42, 31.87], [-2.21, 3.72, 31.87], [-2.26, 3.45, 29.72], [-0.16, 4.14, 29.73], [0.06, 4.41, 27.54], [-2.04, 3.71, 27.54], [-2.14, 3.49, 25.46], [-0.08, 4.22, 25.36], [-4.31, 3.02, 36.13], [2.0, 5.12, 36.41], [2.01, 5.13, 34.21], [-4.3, 3.02, 34.03], [-4.31, 3.02, 31.87], [2.0, 5.12, 31.87], [1.95, 4.86, 29.7], [-4.36, 2.75, 29.7], [-4.14, 2.99, 27.49], [2.18, 5.11, 27.54], [1.91, 4.82, 25.46], [-4.28, 2.8, 25.28], [-2.91, 5.82, 36.13], [0.6, 2.32, 36.41], [0.6, 2.32, 34.21], [-2.9, 5.83, 34.03], [-2.91, 5.82, 31.87], [0.6, 2.31, 31.87], [0.81, 2.14, 29.72], [-2.68, 5.64, 29.71], [-3.02, 5.74, 27.52], [0.49, 2.21, 27.54], [0.81, 2.01, 25.46], [-2.79, 5.64, 25.32]], "relaxed_positions_A": [[-2.8, 2.8, 6.88], [-1.4, 4.21, 6.79], [-1.4, 4.21, 8.81], [-2.8, 2.8, 8.82], [-2.8, 2.8, 10.81], [-1.4, 4.21, 10.81], [-1.4, 4.21, 12.79], [-2.8, 2.8, 12.79], [-2.8, 2.8, 14.78], [-1.4, 4.21, 14.78], [-1.4, 4.21, 16.76], [-2.8, 2.8, 16.76], [-2.81, 2.81, 18.75], [-1.41, 4.2, 18.75], [-1.44, 4.22, 20.75], [-2.83, 2.8, 20.73], [-2.82, 2.75, 22.66], [-1.48, 4.14, 22.8], [-2.8, 5.61, 6.88], [-1.4, 7.01, 6.79], [-1.4, 7.01, 8.81], [-2.8, 5.61, 8.82], [-2.8, 5.61, 10.81], [-1.4, 7.01, 10.81], [-1.4, 7.01, 12.79], [-2.8, 5.61, 12.79], [-2.8, 5.61, 14.78], [-1.4, 7.01, 14.78], [-1.4, 7.01, 16.76], [-2.8, 5.61, 16.76], [-2.8, 5.61, 18.75], [-1.4, 7.0, 18.74], [-1.4, 6.97, 20.75], [-2.8, 5.62, 20.74], [-2.82, 5.62, 22.99], [-1.32, 6.94, 22.88], [-2.8, 8.41, 6.88], [-4.2, 4.21, 6.79], [-4.2, 4.21, 8.81], [-5.61, 2.8, 8.82], [0.0, 0.0, 10.81], [-4.21, 4.21, 10.81], [-4.21, 4.21, 12.79], [0.0, 0.0, 12.79], [0.0, 0.0, 14.78], [-4.21, 4.21, 14.78], [-4.21, 4.21, 16.76], [0.0, 0.0, 16.76], [-5.6, 2.8, 18.75], [-4.21, 4.21, 18.75], [-4.19, 4.24, 20.75], [-5.57, 2.79, 20.73], [0.03, 0.07, 22.65], [-4.26, 4.27, 22.74], [0.0, 2.8, 6.88], [1.41, 4.21, 6.79], [1.41, 4.21, 8.81], [0.0, 2.8, 8.82], [0.0, 2.8, 10.81], [1.4, 4.21, 10.81], [1.4, 4.21, 12.79], [0.0, 2.8, 12.79], [0.0, 2.8, 14.78], [1.4, 4.21, 14.78], [1.4, 4.21, 16.76], [0.0, 2.8, 16.76], [0.0, 2.81, 18.75], [1.41, 4.21, 18.75], [1.44, 4.2, 20.75], [0.0, 2.84, 20.72], [-0.06, 2.82, 22.62], [1.47, 4.27, 22.78], [0.0, 5.61, 6.88], [-1.4, 1.4, 6.79], [-1.4, 1.4, 8.81], [0.0, 5.61, 8.82], [0.0, 5.61, 10.81], [-1.4, 1.4, 10.81], [-1.4, 1.4, 12.79], [0.0, 5.61, 12.79], [0.0, 5.61, 14.78], [-1.4, 1.4, 14.78], [-1.4, 1.4, 16.76], [0.0, 5.61, 16.76], [-0.0, 5.6, 18.75], [-1.4, 1.4, 18.75], [-1.4, 1.39, 20.71], [-0.01, 5.58, 20.74], [0.06, 5.57, 22.7], [-1.39, 1.4, 22.6], [-1.47, 1.55, 36.32], [-0.77, 6.46, 36.59], [-0.77, 6.46, 34.39], [-1.47, 1.56, 34.21], [-1.48, 1.55, 32.05], [-0.77, 6.46, 32.05], [-0.92, 6.51, 29.92], [-1.54, 1.42, 29.89], [-1.41, 1.68, 27.7], [-0.66, 6.39, 27.72], [-0.86, 6.53, 25.65], [-1.49, 1.54, 25.47], [-0.07, 4.36, 36.32], [-2.17, 3.65, 36.59], [-2.17, 3.66, 34.39], [-0.07, 4.36, 34.21], [-0.07, 4.35, 32.05], [-2.18, 3.65, 32.05], [-2.04, 3.58, 29.91], [-0.01, 4.47, 29.85], [-0.13, 4.23, 27.64], [-2.3, 3.71, 27.72], [-2.05, 3.68, 25.66], [-0.05, 4.38, 25.37], [-4.28, 2.95, 36.32], [2.03, 5.06, 36.59], [2.04, 5.06, 34.39], [-4.27, 2.96, 34.21], [-4.28, 2.95, 32.05], [2.03, 5.05, 32.05], [2.18, 4.97, 29.92], [-4.21, 3.07, 29.87], [-4.34, 2.83, 27.68], [1.91, 5.12, 27.72], [2.0, 4.95, 25.66], [-4.29, 2.96, 25.42], [-2.88, 5.76, 36.32], [0.63, 2.25, 36.59], [0.64, 2.26, 34.39], [-2.87, 5.76, 34.21], [-2.88, 5.75, 32.05], [0.63, 2.25, 32.05], [0.49, 2.33, 29.91], [-2.94, 5.64, 29.82], [-2.83, 5.86, 27.61], [0.75, 2.18, 27.72], [0.64, 2.21, 25.67], [-2.88, 5.7, 25.28]], "largest_force_eV_per_A": 0.076}, "run_times": ["structure search with the learned potential PET-MAD and D3 (138 atoms): 422 s on 16 vCPUs (AMD EPYC).", "r²SCAN+rVV10 potentials and edges of a bulk crystal in our DFT code (2 atoms): 4 s on 16 vCPUs (AMD EPYC).", "HSE06 band edges of a bulk crystal in our DFT code (2 atoms): 4 s on 16 vCPUs (AMD EPYC).", "r²SCAN+rVV10 relaxation of a slab in our DFT code (138 atoms): 1,378 s on 16 vCPUs (AMD EPYC).", "r²SCAN+rVV10 single point of a slab in our DFT code, 3 runs (48 to 138 atoms): 32 to 210 s each on 16 vCPUs (AMD EPYC).", "r²SCAN+rVV10 relaxation of a slab in our DFT code, 2 runs (48 to 90 atoms): 74 to 200 s each on 16 vCPUs (AMD EPYC, Intel Xeon)."]}